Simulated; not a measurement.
{"formula": "ScAlSe3", "space_group": "Pnma", "property": "effective masses", "method": {"name": "r²SCAN+rVV10 without spin–orbit coupling or phonons, as the bare bands' conductivity masses, averaged over each edge's carriers at 300 K", "program": "The DFT code and BoltzTraP2 26.3.1", "known_error": "In our tests against HSE06 with spin–orbit coupling, r²SCAN's mean masses were 8% off for the electrons of 12 semiconductors and 13% off for the holes of nine, which were mostly too light."}, "notes": ["A carrier's mass is the harmonic mean over directions.", "The distance to the next band is the least at one k-point, among the states within 0.1 eV of the edge.", "Coordinates of k are in the reciprocal axes of the conventional cell.", "The remaining notes are on the crystal's structure and ground state.", "The gap in r²SCAN+rVV10 is typically 20 to 30% too narrow, by our tests."], "caution": "Some of these results are doubtful; see the notes after them.", "structure": {"cell": {"a": 10.479, "b": 3.844, "c": 12.777}, "sites": [["Sc", "4c", 0.1006, 0.25, 0.1159], ["Al", "4c", 0.2741, 0.25, 0.7989], ["Se", "4c", 0.0847, 0.25, 0.9016], ["Se", "4c", 0.0922, 0.25, 0.3306], ["Se", "4c", 0.2252, 0.25, 0.6172]], "relaxed_in": "r²SCAN+rVV10", "starting_structure": "a guess, made by putting other elements into another crystal's structure, and relaxing or resizing it with learned potentials"}, "values": {"electron_mass_mₑ": 1.8, "electron_masses_by_direction_mₑ": {"along b": 1.1, "along a": 2.0, "along c": 3.5}, "electron_density_of_states_mass_mₑ": 3.1, "effective_density_of_conduction_states_at_300_K_per_cm3": 1.4e+20, "conduction_bottom_at": "near k = (0, 0.48, 0)", "distance_to_the_next_conduction_band_eV": 0.0, "hole_mass_mₑ": 0.78, "hole_masses_by_direction_mₑ": {"along b": 0.27, "along a": 8.7, "along c": 28}, "hole_density_of_states_mass_mₑ": 2.4, "effective_density_of_valence_states_at_300_K_per_cm3": 9.5e+19, "valence_top_at": "Γ", "distance_to_the_next_valence_band_eV": 0.0}, "ground_state": {"method": "r²SCAN+rVV10", "program": "dft", "energy_above_hull_meV_per_atom": 0, "magnetic_order": "none"}, "notes_on_the_results": {"notes": ["HSE06 puts the conduction bottom at Γ, so the electrons' masses may differ from these.", "The remaining notes are on the crystal's structure and ground state.", "An estimate puts this formula's other structure higher. It rests on a stored DFT result in the DFT code's r²SCAN, shifted by a fit to the scale of the DFT code's r²SCAN+rVV10. Only the shift depends on a structure that a learned potential relaxed."]}, "run_times": {"this_property": ["r²SCAN+rVV10 single point with band energies, 6 runs (20 atoms, 20 k-points): from 16 s (bands at 30 k-points) to 61 s (bands at 320 k-points) on 16 vCPUs (AMD EPYC), summing to 3.6 min.", "r²SCAN+rVV10 single point with band energies (20 atoms, 20 k-points, bands at 1 k-point): 16 s on 4 vCPUs (AMD EPYC).", "BoltzTraP2, band interpolation and Boltzmann transport (20 atoms, 9 bands, 667 irreducible k-points): 10 s on 4 vCPUs (Intel Xeon).", "Together these used 60 vCPU-minutes."]}}